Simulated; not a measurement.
{"series": "Ordered monolayers: R–PO(OH)₂ → RPO₃H* + H*; bare tetragonal SrTiO₃(001), SrO-ended; 2.20 molecules per nm²", "what_changes": "the tail", "about": "These values are gathered from the members' own records, and the series may have further members that aren't given here. A pair of members is compared in the methods that have both. The methods disagree on it if two put it in opposite orders, each by more than any stated margin, and it's otherwise too close to tell if one is within that margin. Signs are counted likewise. A percentage is null where the mean size is within the margin. Agreement between methods doesn't show that they're right.", "quantities": [{"quantity": "the energy of the equation, per molecule, in eV", "methods_and_checks": ["Plane-wave PAW DFT in VASP 6.6.1, at 0 K with no vibrations. rev-vdW-DF2 relaxed the structures, and r²SCAN+rVV10, optB88-vdW and BEEF-vdW are single points on those. This slab is thin: with four more planes, one layer's change of work function grew by 0.29 eV (12%), and the energy moved by at most 0.05 eV (4%). These calculations missed our marks against measured monolayers, as their changes of work function are off by 69 to 87%, mostly too negative, and their energies are unchecked. A second, harder search of 55 random layers found a packing over 0.1 eV lower for 3 of them, by up to 0.3 eV (16%). It moved their changes of work function, which depend strongly on the packing, by about 0.14 eV (12%) on average, and by up to 1.6 eV."], "members": [{"member": "R = butyl", "note": "Protons moved as it relaxed. In each cell the molecules have given 4 to the face, where by the equation they give 2. The values are of the relaxed structure. One of the face's Sr has moved by 1.2 Å under the layer, and the values include that change of the face.", "rev-vdW-DF2": -3.66, "r²SCAN+rVV10": -3.96, "optB88-vdW": -3.97, "BEEF-vdW": -3.42}, {"member": "R = phenyl", "note": "Protons moved as it relaxed. In each cell the molecules have given 4 to the face, where by the equation they give 2. The values are of the relaxed structure. One of the face's Sr has moved by 1.3 Å under the layer, and the values include that change of the face.", "rev-vdW-DF2": -3.58, "r²SCAN+rVV10": -3.88, "optB88-vdW": -3.84, "BEEF-vdW": -3.42}, {"member": "R = octyl", "note": "Protons moved as it relaxed. In each cell the molecules have given 4 to the face, where by the equation they give 2. The values are of the relaxed structure. One of the face's Sr has moved by 1.2 Å under the layer, and the values include that change of the face.", "rev-vdW-DF2": -3.91, "r²SCAN+rVV10": -4.23, "optB88-vdW": -4.36, "BEEF-vdW": -3.58}, {"member": "R = 1H,1H,2H,2H-perfluorodecyl", "note": "Protons moved as it relaxed. In each cell the molecules have given 4 to the face, where by the equation they give 2. The values are of the relaxed structure. One of the face's Sr has moved by 1.3 Å under the layer, and the values include that change of the face.", "rev-vdW-DF2": -4.01, "r²SCAN+rVV10": -4.42, "optB88-vdW": -4.62, "BEEF-vdW": -4.0}, {"member": "R = dodecyl", "note": "Protons moved as it relaxed. In each cell the molecules have given 4 to the face, where by the equation they give 2. The values are of the relaxed structure. One of the face's Sr has moved by 1.2 Å under the layer, and the values include that change of the face.", "rev-vdW-DF2": -4.17, "r²SCAN+rVV10": -4.44, "optB88-vdW": -4.71, "BEEF-vdW": -3.94}, {"member": "R = octadecyl", "note": "Protons moved as it relaxed. In each cell the molecules have given 4 to the face, where by the equation they give 2. The values are of the relaxed structure. One of the face's Sr has moved by 1.2 Å under the layer, and the values include that change of the face.", "rev-vdW-DF2": -4.64, "r²SCAN+rVV10": -4.93, "optB88-vdW": -5.39, "BEEF-vdW": -4.35}], "agreement": {"margin": 0.1, "all methods": {"on_each_member's_sign": {"agree": 6, "disagree": 0}, "on_each_pair's_order": {"agree": 12, "disagree": 0, "too_close_to_tell": 3}}, "r²SCAN+rVV10 against rev-vdW-DF2": {"on_each_member's_sign": {"agree": 6, "disagree": 0}, "on_each_pair's_order": {"agree": 12, "disagree": 0, "too_close_to_tell": 3}, "mean_difference": -0.315, "mean_absolute_difference_as_percent_of_the_mean_size": 7.9, "mean_absolute_difference_in_changes_between_members_as_percent_of_their_mean_size": 11.4}, "optB88-vdW against rev-vdW-DF2": {"on_each_member's_sign": {"agree": 6, "disagree": 0}, "on_each_pair's_order": {"agree": 12, "disagree": 0, "too_close_to_tell": 3}, "mean_difference": -0.487, "mean_absolute_difference_as_percent_of_the_mean_size": 12.2, "mean_absolute_difference_in_changes_between_members_as_percent_of_their_mean_size": 49.6}, "BEEF-vdW against rev-vdW-DF2": {"on_each_member's_sign": {"agree": 6, "disagree": 0}, "on_each_pair's_order": {"agree": 12, "disagree": 0, "too_close_to_tell": 3}, "mean_difference": 0.21, "mean_absolute_difference_as_percent_of_the_mean_size": 5.3, "mean_absolute_difference_in_changes_between_members_as_percent_of_their_mean_size": 28.9}}}, {"quantity": "the change of work function, in eV", "methods_and_checks": ["Plane-wave PAW DFT in VASP 6.6.1, at 0 K with no vibrations. rev-vdW-DF2 relaxed the structures, and r²SCAN+rVV10, optB88-vdW and BEEF-vdW are single points on those. This slab is thin: with four more planes, one layer's change of work function grew by 0.29 eV (12%), and the energy moved by at most 0.05 eV (4%). These calculations missed our marks against measured monolayers, as their changes of work function are off by 69 to 87%, mostly too negative, and their energies are unchecked. A second, harder search of 55 random layers found a packing over 0.1 eV lower for 3 of them, by up to 0.3 eV (16%). It moved their changes of work function, which depend strongly on the packing, by about 0.14 eV (12%) on average, and by up to 1.6 eV."], "members": [{"member": "R = butyl", "note": "Protons moved as it relaxed. In each cell the molecules have given 4 to the face, where by the equation they give 2. The values are of the relaxed structure. One of the face's Sr has moved by 1.2 Å under the layer, and the values include that change of the face.", "rev-vdW-DF2": 1.87, "r²SCAN+rVV10": 2.04, "optB88-vdW": 1.9, "BEEF-vdW": 2.0}, {"member": "R = phenyl", "note": "Protons moved as it relaxed. In each cell the molecules have given 4 to the face, where by the equation they give 2. The values are of the relaxed structure. One of the face's Sr has moved by 1.3 Å under the layer, and the values include that change of the face.", "rev-vdW-DF2": 1.96, "r²SCAN+rVV10": 2.14, "optB88-vdW": 1.98, "BEEF-vdW": 2.09}, {"member": "R = octyl", "note": "Protons moved as it relaxed. In each cell the molecules have given 4 to the face, where by the equation they give 2. The values are of the relaxed structure. One of the face's Sr has moved by 1.2 Å under the layer, and the values include that change of the face.", "rev-vdW-DF2": 2.06, "r²SCAN+rVV10": 2.22, "optB88-vdW": 2.08, "BEEF-vdW": 2.17}, {"member": "R = 1H,1H,2H,2H-perfluorodecyl", "note": "Protons moved as it relaxed. In each cell the molecules have given 4 to the face, where by the equation they give 2. The values are of the relaxed structure. One of the face's Sr has moved by 1.3 Å under the layer, and the values include that change of the face.", "rev-vdW-DF2": 2.39, "r²SCAN+rVV10": 2.57, "optB88-vdW": 2.42, "BEEF-vdW": 2.52}, {"member": "R = dodecyl", "note": "Protons moved as it relaxed. In each cell the molecules have given 4 to the face, where by the equation they give 2. The values are of the relaxed structure. One of the face's Sr has moved by 1.2 Å under the layer, and the values include that change of the face.", "rev-vdW-DF2": 1.89, "r²SCAN+rVV10": 2.06, "optB88-vdW": 1.92, "BEEF-vdW": 2.02}, {"member": "R = octadecyl", "note": "Protons moved as it relaxed. In each cell the molecules have given 4 to the face, where by the equation they give 2. The values are of the relaxed structure. One of the face's Sr has moved by 1.2 Å under the layer, and the values include that change of the face.", "rev-vdW-DF2": 1.93, "r²SCAN+rVV10": 2.1, "optB88-vdW": 1.96, "BEEF-vdW": 2.05}], "agreement": {"margin": 0.3, "all methods": {"on_each_member's_sign": {"agree": 6, "disagree": 0}, "on_each_pair's_order": {"agree": 5, "disagree": 0, "too_close_to_tell": 10}}, "r²SCAN+rVV10 against rev-vdW-DF2": {"on_each_member's_sign": {"agree": 6, "disagree": 0}, "on_each_pair's_order": {"agree": 5, "disagree": 0, "too_close_to_tell": 10}, "mean_difference": 0.172, "mean_absolute_difference_as_percent_of_the_mean_size": 8.5, "mean_absolute_difference_in_changes_between_members_as_percent_of_their_mean_size": null}, "optB88-vdW against rev-vdW-DF2": {"on_each_member's_sign": {"agree": 6, "disagree": 0}, "on_each_pair's_order": {"agree": 5, "disagree": 0, "too_close_to_tell": 10}, "mean_difference": 0.0267, "mean_absolute_difference_as_percent_of_the_mean_size": 1.3, "mean_absolute_difference_in_changes_between_members_as_percent_of_their_mean_size": null}, "BEEF-vdW against rev-vdW-DF2": {"on_each_member's_sign": {"agree": 6, "disagree": 0}, "on_each_pair's_order": {"agree": 5, "disagree": 0, "too_close_to_tell": 10}, "mean_difference": 0.125, "mean_absolute_difference_as_percent_of_the_mean_size": 6.2, "mean_absolute_difference_in_changes_between_members_as_percent_of_their_mean_size": null}}}]}